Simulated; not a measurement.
{"series": "Ordered monolayers: R = 12,12,12-trifluorododecyl; bare Cu(111); 3.04 molecules per nm²", "what_changes": "the head", "about": "These values are gathered from the members' own records, and the series may have further members that aren't given here. A pair of members is compared in the methods that have both. The methods disagree on it if two put it in opposite orders, each by more than any stated margin, and it's otherwise too close to tell if one is within that margin. Signs are counted likewise. A percentage is null where the mean size is within the margin. Agreement between methods doesn't show that they're right.", "quantities": [{"quantity": "the energy of the equation, per molecule, in eV", "methods_and_checks": ["Plane-wave PAW DFT in VASP 6.6.1, at 0 K with no vibrations. rev-vdW-DF2 relaxed the structures, and r²SCAN+rVV10, optB88-vdW and BEEF-vdW are single points on those. These calculations missed our marks against measured monolayers, as their changes of work function are off by 69 to 87%, mostly too negative, and their energies are unchecked. A second, harder search of 55 random layers found a packing over 0.1 eV lower for 3 of them, by up to 0.3 eV (16%). It moved their changes of work function, which depend strongly on the packing, by about 0.14 eV (12%) on average, and by up to 1.6 eV."], "members": [{"member": "R–COOH → RCOO* + ½ H₂", "rev-vdW-DF2": -1.52, "r²SCAN+rVV10": -1.75, "optB88-vdW": -2.04, "BEEF-vdW": -1.21}, {"member": "R–PO(OH)₂ → RPO₃H* + ½ H₂", "rev-vdW-DF2": -2.2, "r²SCAN+rVV10": -2.55, "optB88-vdW": -2.74, "BEEF-vdW": -1.63}, {"member": "R–SH → RS* + ½ H₂", "rev-vdW-DF2": -2.13, "r²SCAN+rVV10": -2.44, "optB88-vdW": -2.54, "BEEF-vdW": -1.48}], "agreement": {"margin": 0.1, "all methods": {"on_each_member's_sign": {"agree": 3, "disagree": 0}, "on_each_pair's_order": {"agree": 2, "disagree": 0, "too_close_to_tell": 1}}, "r²SCAN+rVV10 against rev-vdW-DF2": {"on_each_member's_sign": {"agree": 3, "disagree": 0}, "on_each_pair's_order": {"agree": 2, "disagree": 0, "too_close_to_tell": 1}, "mean_difference": -0.297, "mean_absolute_difference_as_percent_of_the_mean_size": 15.2, "mean_absolute_difference_in_changes_between_members_as_percent_of_their_mean_size": 17.6}, "optB88-vdW against rev-vdW-DF2": {"on_each_member's_sign": {"agree": 3, "disagree": 0}, "on_each_pair's_order": {"agree": 2, "disagree": 0, "too_close_to_tell": 1}, "mean_difference": -0.49, "mean_absolute_difference_as_percent_of_the_mean_size": 25.1, "mean_absolute_difference_in_changes_between_members_as_percent_of_their_mean_size": 19.1}, "BEEF-vdW against rev-vdW-DF2": {"on_each_member's_sign": {"agree": 3, "disagree": 0}, "on_each_pair's_order": {"agree": 2, "disagree": 0, "too_close_to_tell": 1}, "mean_difference": 0.51, "mean_absolute_difference_as_percent_of_the_mean_size": 26.2, "mean_absolute_difference_in_changes_between_members_as_percent_of_their_mean_size": 50.0}}}, {"quantity": "the change of work function, in eV", "methods_and_checks": ["Plane-wave PAW DFT in VASP 6.6.1, at 0 K with no vibrations. rev-vdW-DF2 relaxed the structures, and r²SCAN+rVV10, optB88-vdW and BEEF-vdW are single points on those. These calculations missed our marks against measured monolayers, as their changes of work function are off by 69 to 87%, mostly too negative, and their energies are unchecked. A second, harder search of 55 random layers found a packing over 0.1 eV lower for 3 of them, by up to 0.3 eV (16%). It moved their changes of work function, which depend strongly on the packing, by about 0.14 eV (12%) on average, and by up to 1.6 eV."], "members": [{"member": "R–COOH → RCOO* + ½ H₂", "rev-vdW-DF2": -0.24, "r²SCAN+rVV10": -0.29, "optB88-vdW": -0.19, "BEEF-vdW": -0.1}, {"member": "R–PO(OH)₂ → RPO₃H* + ½ H₂", "rev-vdW-DF2": -0.34, "r²SCAN+rVV10": -0.37, "optB88-vdW": -0.3, "BEEF-vdW": -0.2}, {"member": "R–SH → RS* + ½ H₂", "rev-vdW-DF2": -0.27, "r²SCAN+rVV10": -0.29, "optB88-vdW": -0.2, "BEEF-vdW": -0.13}], "agreement": {"margin": 0.3, "all methods": {"on_each_member's_sign": {"agree": 0, "disagree": 0, "too_close_to_tell": 3}, "on_each_pair's_order": {"agree": 0, "disagree": 0, "too_close_to_tell": 3}}, "r²SCAN+rVV10 against rev-vdW-DF2": {"on_each_member's_sign": {"agree": 1, "disagree": 0, "too_close_to_tell": 2}, "on_each_pair's_order": {"agree": 0, "disagree": 0, "too_close_to_tell": 3}, "mean_difference": -0.0333, "mean_absolute_difference_as_percent_of_the_mean_size": null, "mean_absolute_difference_in_changes_between_members_as_percent_of_their_mean_size": null}, "optB88-vdW against rev-vdW-DF2": {"on_each_member's_sign": {"agree": 0, "disagree": 0, "too_close_to_tell": 3}, "on_each_pair's_order": {"agree": 0, "disagree": 0, "too_close_to_tell": 3}, "mean_difference": 0.0533, "mean_absolute_difference_as_percent_of_the_mean_size": null, "mean_absolute_difference_in_changes_between_members_as_percent_of_their_mean_size": null}, "BEEF-vdW against rev-vdW-DF2": {"on_each_member's_sign": {"agree": 0, "disagree": 0, "too_close_to_tell": 3}, "on_each_pair's_order": {"agree": 0, "disagree": 0, "too_close_to_tell": 3}, "mean_difference": 0.14, "mean_absolute_difference_as_percent_of_the_mean_size": null, "mean_absolute_difference_in_changes_between_members_as_percent_of_their_mean_size": null}}}]}